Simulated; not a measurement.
{"formula": "Hf2CuC", "space_group": "Cmcm", "property": "Bader charges", "method": {"name": "r²SCAN, with Bader's analysis of the density", "program": "our DFT code", "known_error": "In our tests on over 100 crystals, our DFT code's and VASP's mean charges of an element differed by 0.01 e in the median, and by about 0.3 e at most, in perchlorates, where our DFT code's match a calculation with all the electrons."}, "notes": ["A Bader charge is not an oxidation state: in a salt it's usually smaller, and in an alloy it also counts how the atoms share the space.", "Our own script averages the atoms' charges, and gives any maximum of the density on a bond between two like atoms of a non-metal or metalloid to those atoms.", "Electrons between the atoms, as in an electride, count as an atom's unless the density has a maximum there.", "The values leave out spin–orbit coupling."], "values": {"mean_charges_e": {"Hf": 1.65, "Cu": -1.07, "C": -2.23}, "mean_basin_volumes_Å3": {"Hf": 13.8, "Cu": 18.5, "C": 13.7}}, "structure": {"cell": {"a": 3.225, "b": 16.367, "c": 4.526}, "sites": [["Hf", "4c", 0, 0.0965, 0.25], ["Hf", "4c", 0, 0.2923, 0.25], ["Cu", "4c", 0, 0.4599, 0.25], ["C", "4c", 0, 0.6948, 0.25]], "relaxed_in": "r²SCAN", "starting_structure": "a guess, made by putting other elements into a known structure and scaling its cell"}, "ground_state": {"method": "r²SCAN", "program": "our DFT code", "energy_above_hull_meV_per_atom": 51, "magnetic_order": "none"}, "run_times": {"this_property": ["Our DFT code, r²SCAN single point with Bader charges (8 atoms, 720 k-points): 31 s on 4 vCPUs (AMD EPYC)."]}}